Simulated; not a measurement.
{"formula": "YNi3Rh2", "space_group": "Cmmm", "property": "orbital make-up of the electronic states", "method": {"name": "r²SCAN, with Löwdin's projections of the states", "program": "our DFT code", "known_error": "In our tests on 61 crystals, our DFT code and VASP agreed within 0.05 eV on a centre and 1 point on a share nine times in ten, but another choice of orbitals often changes a share by 10 to 60% of itself, and typically moves a centre by 0.1 eV, or by 0.3 for an early metal's d and 0.7 for a metal's p."}, "notes": ["Our DFT code projects the states on free atoms' orbitals, made orthogonal by Löwdin's method, and our own script averages over energy, so counts and shares are approximate.", "A shell's centre is the mean energy of the middle 80% of its filled states, over all its element's atoms, and its marks are the means around their 10% and 90% points. Its count includes its share of the bonds, so a formally empty shell has one too.", "Energies are from the Fermi level, and states are counted down to −12 eV, or −17 for Y 4d. A shell may have gaps between its marks, so its centre is a mean and needn't be a level. Weight in a distant band can pull a mark far out, and the centre too.", "Densities of states are of both spins, and are converged to about 5%, except beside narrow peaks and in dips. Those at the Fermi level are averaged over about 0.1 eV, so beside a steep edge they take in its tail.", "The rest of the states lies in shells that aren't named, such as most elements' outer s, or in no orbital, as between the atoms. Most metals' empty p shells aren't projected on, so their neighbours' counts and shares take in part of that weight.", "The d shell of Y is wide enough to take in part of the neighbours' states, so its weight in the filled states and at the Fermi level can be too high."], "structure": {"cell": {"a": 5.193, "b": 8.464, "c": 3.973}, "sites": [["Y", "2a", 0, 0, 0], ["Ni", "2c", 0.5, 0, 0.5], ["Ni", "4i", 0, 0.3437, 0], ["Rh", "4f", 0.25, 0.25, 0.5]], "relaxed_in": "r²SCAN", "starting_structure": "a guess, made by putting other elements into another crystal's structure, and relaxing or resizing it with learned potentials"}, "values": {"filled_shells": {"Y 4d": {"electrons_per_atom": 2.1, "centre_eV": -2.63, "lower_mark_eV": -4.9, "upper_mark_eV": -0.7}, "Ni 3d": {"electrons_per_atom": 8.8, "centre_eV": -1.88, "lower_mark_eV": -3.7, "upper_mark_eV": -0.6}, "Rh 4d": {"electrons_per_atom": 8.4, "centre_eV": -2.76, "lower_mark_eV": -4.7, "upper_mark_eV": -0.6}}, "states_at_the_fermi_level_per_eV_per_atom": 0.96, "mean_states_per_eV_per_atom_in_ranges_from_the_fermi_level": {"−1.5 to 0 eV": 1.9, "−0.3 to 0 eV": 1.0, "0 to 0.3 eV": 0.88, "0 to 1.5 eV": 0.61}, "shares_at_the_fermi_level_percent": {"Ni 3d": 51, "Rh 4d": 38, "Y 4d": 4, "the rest": 8}, "states_at_the_fermi_level_per_eV_per_atom_of_its_element": {"Y 4d": 0.22, "Ni 3d": 0.97, "Rh 4d": 1.09}}, "ground_state": {"method": "r²SCAN", "program": "our DFT code", "energy_above_hull_meV_per_atom": 37, "magnetic_order": "none"}, "notes_on_the_results": {"notes": ["Within 1.5 eV of the Fermi level the density of states, per eV and atom and averaged over about 0.1 eV, is highest (3.07) at −0.85 eV. It stays above half of that from −1.73 to −0.43 eV, which reaches beyond those 1.5 eV. Within 1.5 eV of the Fermi level it is lowest (0.34) at +1.10 eV."]}, "run_times": {"this_property": ["Our DFT code, r²SCAN single point with density of states (6 atoms, 576 k-points, 3,825-point k-mesh for the density of states): 17 s on 16 vCPUs (AMD EPYC)."]}}